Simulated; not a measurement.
{"formula": "Mg4NiZn3", "space_group": "P4/mmm", "property": "Bader charges", "method": {"name": "r²SCAN, with Bader's analysis of the density", "program": "our DFT code", "known_error": "In our tests on over 100 crystals, our DFT code's and VASP's mean charges of an element differed by 0.01 e in the median, and by about 0.3 e at most, in perchlorates, where our DFT code's match a calculation with all the electrons."}, "notes": ["Sites are numbered by element in the order of the structure's list, and are given only where an element's atoms differ by 0.05 e or more.", "A Bader charge is not an oxidation state: in a salt it's usually smaller, and in an alloy it also counts how the atoms share the space.", "Our own script averages the atoms' charges, and gives any maximum of the density on a bond between two like atoms of a non-metal or metalloid to those atoms.", "Electrons between the atoms, as in an electride, count as an atom's unless the density has a maximum there."], "values": {"mean_charges_e": {"Mg": 1.55, "Ni": -1.81, "Zn": -1.46}, "charges_of_unlike_sites_e": {"Zn1": -1.57, "Zn2": -1.4}, "mean_basin_volumes_Å3": {"Mg": 6.1, "Ni": 24.7, "Zn": 27.2}}, "structure": {"cell": {"a": 3.156, "c": 13.117}, "sites": [["Mg", "2g", 0, 0, 0.1087], ["Mg", "2g", 0, 0, 0.3679], ["Ni", "1c", 0.5, 0.5, 0], ["Zn", "1d", 0.5, 0.5, 0.5], ["Zn", "2h", 0.5, 0.5, 0.2345]], "relaxed_in": "r²SCAN", "starting_structure": "a guess, made by putting other elements into a known structure and scaling its cell"}, "ground_state": {"method": "r²SCAN", "program": "our DFT code", "energy_above_hull_meV_per_atom": 104, "magnetic_order": "none"}, "run_times": {"this_property": ["Our DFT code, r²SCAN single point with Bader charges (8 atoms, 676 k-points): 20 s on 4 vCPUs (AMD EPYC)."]}}